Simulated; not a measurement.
{"material": "Fm-3m Ag(110) on Ama2 Sr₂SnS₄(010)", "family": "metals on semiconductors and insulators", "design": {"substrate": "Sr2SnS4", "film": "Ag", "fit": 1}, "method": "One abrupt interface between two stoichiometric slabs in vacuum, at 0 K, with the film strained to the substrate. Indices are on the axes of each space group's standard setting. Each crystal was relaxed beforehand in r²SCAN+rVV10 in VASP. The learned potential PET-MAD ranked its faces and endings, and with D3 chose the arrangement, and but for magnetic metals and some other magnets set the film's thinning and inner displacements and each slab's far face, which DFT holds as they are. r²SCAN+rVV10 in our DFT code (PAW, 480 eV, dipole correction) relaxed up to 6 Å on each side of the interface, and the same atoms of each slab alone, for up to three pairs of endings. The values are those of the pair with the highest work of separation less the cost of its two cuts, which is the potential's less what the bare slabs gain in DFT. Band edges are those of the unstrained bulk crystals in HSE06, plus any spin–orbit shift from r²SCAN in VASP, lined up by the atoms' potentials in each slab's middle, and followed to the interface along any field there.", "check_against_measurements": {"summary": "The barriers were compared with published measurements on 249 pairs, whatever face was measured and with a pair's two barriers related by its measured gap, and were 0.45 eV off for electrons and 0.53 for holes (root mean square), with the largest misses on wide gaps. Their differences between two substrates under one metal beat predicting none, though for electrons only narrowly without the gaps of over 5 eV, but those between two metals on one substrate didn't: they were 0.44 eV off against 0.38, though 70% of those measured at 0.2 eV or more had the right sign. The works were compared with those of 62 pairs, mostly from liquid drops on ceramics or glass and then raised by 28% (the median by which the solid metals' calculated surface energies exceed their liquids' measured surface tensions), and were 0.76 J/m² too high on average, most of all on nitrides, SiC and diamond, and their differences were worse than predicting none (1.04 against 0.54 J/m²). The dipole is unchecked. Where two metals' barriers were calculated to differ by 0.65 eV or more, the measured difference was typically a third of that, so a ranking of metals is the calculation's, and may not hold in real contacts. The 25 electron barriers that were calculated at 0.6 eV or less, with 1.5 eV or more for holes, were 0.5 eV too low on average. About a fifth of the library was added after this comparison: most of its magnets, ordered alloys and semimetals, every crystal of over 24 atoms, and those with Pr, Nd or a noble gas. Eleven electron barriers with those metals, seven of them Cr's, were then 0.77 eV off, or 0.43 without Cr on BN, which was 2.2 eV too low. Three more were stopped unfinished.", "properties": {"electron barrier": {"bar": "missed, with an error in a change of substrate of 0.63 eV, against a bar of 0.40 and 1.31 for predicting no change", "least_change_taken_as_resolved": "0.65 eV"}, "hole barrier": {"bar": "missed, with an error in a change of substrate of 0.80 eV, against a bar of 0.40 and 1.71 for predicting no change", "least_change_taken_as_resolved": "0.8 eV"}}, "failed": {"a barrier's change between two metals on one substrate": "an error of 0.44 eV, against a bar of 0.40 and 0.38 for predicting no change", "work of separation": "an error in a change of 1.04 J/m², against a bar of 0.45 and 0.54 for predicting no change"}}, "known_limit": "Against measurements of liquid metals on crystals with a gap, this method's works of separation did worse than predicting no change. They are those of ideal, clean faces, and can be many times the measured ones, above all on diamond, SiC and nitrides.", "warnings": ["Nothing tests how far the two crystals would react in time, or whether this interface could be grown. Other faces, endings or oxygen contents can give very different values."], "caution": "Some of these results are doubtful; see the notes after them.", "substrate": {"formula": "Sr2SnS4", "space_group": "Ama2", "lattice_lengths_A": [9.994, 10.327, 7.275], "face": "(010)", "cells_in_the_ending": 1, "outer_planes_before_relaxing": "Sr, S₂ at 0.7 Å, Sr at 2.0 Å, SnS₂ at 2.3 Å (the cut goes through a plane of Sr₂, and leaves it partly filled, with Sr)", "on_the_relaxed_bare_face": "each element's outermost atom lies at a depth of 0.0 Å for Sr, 0.1 Å for S and 1.7 Å for Sn", "hse06_gap_eV": 3.59, "r2scan_rvv10_gap_without_spin_orbit_coupling_eV": 3.03, "spin_orbit_coupling_included": true, "bare_ionisation_energy_eV": 5.41, "bare_electron_affinity_eV": 1.83}, "film": {"formula": "Ag", "space_group": "Fm-3m", "lattice_lengths_A": [4.083, 4.083, 4.083], "face": "(110)", "cells_in_the_ending": 1, "outer_planes_before_relaxing": "Ag, Ag at 1.4 Å, Ag at 2.9 Å", "note": "The lattice lengths are the unstrained crystal's, and the bare levels the strained film's.", "bare_work_function_eV": 4.2}, "fit": "6 cells of Ag(110) on 1 of Sr₂SnS₄(010), with [1-1-1] along [001], in 72.7 Å² and 104 atoms; the film is strained by +2.9% and −0.1% in the plane and −0.8% along its normal", "values": {"electron_barrier_eV": 1.34, "hole_barrier_eV": 2.25, "work_of_separation_J_per_m2": 0.72, "shortest_distance_across_A": 2.53, "interface_dipole_eV": 1.03}, "standard_errors": {}, "definitions": {"electron_barrier_eV": "The substrate's conduction edge less the Fermi level.", "hole_barrier_eV": "The Fermi level less the substrate's valence edge.", "work_of_separation_J_per_m2": "The energy to part the interface into two relaxed slabs, with the film still strained.", "shortest_distance_across_A": "The shortest distance between an atom of the substrate and one of the film.", "interface_dipole_eV": "How far joining raises the film's levels against the substrate's, from where a common vacuum level puts them."}, "search": ["the learned potential PET-MAD, with D3's dispersion, relaxed 32 placings, and has a work of separation of 0.76 J/m² for this one", "Sr₂SnS₄ ends, before relaxing and in one cell of its face, in Sr, S₂ at 0.7 Å, Sr at 2.0 Å, SnS₂ at 2.3 Å (the cut goes through a plane of Sr₂, and leaves it partly filled, with Sr)"], "other_endings": [], "bonding": "shortest distance across 2.53 Å (Ag–S, the film's atom first); contacts within 1.17 times their covalent radii and 0.7 Å of both atoms' shortest: Ag–S 5.5 per nm² at 2.53–2.74 Å, Ag–Sr 6.9 per nm² at 3.22–3.70 Å", "structure": {"cell_A": [[7.275, 0.0, 0.0], [0.0, 9.994, 0.0], [0.0, 0.0, 44.8]], "symbols": "Sr S S Sr Sn S S S S Sn Sr S S Sr Sr S S Sr Sn S S S S Sn Sr S S Sr Sr S S Sr Sn S S S S Sn Sr S S Sr Sr S S Sr Sn S S S S Sn Sr S S Sr Ag Ag Ag Ag Ag Ag Ag Ag Ag Ag Ag Ag Ag Ag Ag Ag Ag Ag Ag Ag Ag Ag Ag Ag Ag Ag Ag Ag Ag Ag Ag Ag Ag Ag Ag Ag Ag Ag Ag Ag Ag Ag Ag Ag Ag Ag Ag Ag", "substrate_atoms": 56, "positions_from_the_learned_potential_A": [[0.21, 0.11, 6.8], [5.87, 2.49, 6.92], [1.17, 7.4, 6.85], [3.7, 7.24, 8.33], [4.1, 2.5, 8.49], [2.45, 0.71, 8.52], [2.7, 4.45, 8.55], [5.86, 9.2, 8.96], [5.97, 5.47, 9.26], [0.11, 7.33, 9.02], [0.35, 2.99, 9.44], [5.09, 2.35, 10.7], [1.84, 7.45, 10.7], [3.58, 9.96, 11.36], [3.78, 4.91, 11.44], [1.9, 2.5, 12.01], [4.98, 7.5, 12.1], [0.28, 7.5, 13.35], [0.2, 2.5, 13.68], [6.07, 0.55, 13.71], [6.07, 4.45, 13.71], [2.44, 9.45, 14.21], [2.44, 5.55, 14.21], [3.83, 7.5, 14.24], [3.92, 2.5, 14.58], [1.34, 2.5, 15.82], [5.54, 7.5, 15.91], [7.27, 0.0, 16.54], [7.27, 5.0, 16.54], [5.54, 2.5, 17.18], [1.34, 7.5, 17.26], [3.92, 7.5, 18.51], [3.83, 2.5, 18.85], [2.44, 0.55, 18.88], [2.44, 4.45, 18.88], [6.07, 9.45, 19.37], [6.07, 5.55, 19.37], [0.2, 7.5, 19.4], [0.28, 2.5, 19.74], [4.98, 2.5, 20.99], [1.9, 7.5, 21.07], [3.76, 9.94, 21.63], [3.58, 4.95, 21.7], [1.91, 2.42, 22.39], [5.04, 7.37, 22.43], [0.35, 7.98, 23.62], [0.06, 2.3, 23.9], [5.92, 0.44, 23.84], [5.85, 4.19, 23.97], [2.63, 9.48, 24.69], [2.41, 5.67, 24.64], [3.98, 7.51, 24.59], [3.81, 2.27, 25.0], [1.14, 2.34, 26.12], [5.84, 7.58, 26.12], [0.04, 5.02, 26.26], [7.18, 4.93, 38.0], [4.76, 4.1, 36.71], [7.19, 4.93, 35.21], [4.76, 4.1, 33.81], [7.18, 4.93, 32.38], [4.74, 4.08, 30.98], [7.21, 4.93, 29.51], [4.69, 4.06, 28.21], [7.18, 9.93, 38.0], [4.76, 9.1, 36.71], [7.19, 9.93, 35.21], [4.76, 9.1, 33.81], [7.18, 9.94, 32.4], [4.79, 9.1, 30.94], [7.16, 9.95, 29.57], [4.82, 9.1, 28.03], [2.33, 3.27, 38.0], [7.18, 2.44, 36.71], [2.34, 3.27, 35.21], [7.18, 2.44, 33.81], [2.31, 3.27, 32.35], [7.12, 2.44, 30.95], [2.25, 3.25, 29.44], [6.95, 2.34, 28.16], [2.33, 8.27, 38.0], [7.18, 7.43, 36.71], [2.34, 8.26, 35.21], [7.18, 7.43, 33.81], [2.35, 8.28, 32.38], [7.24, 7.44, 31.01], [2.47, 8.31, 29.5], [0.13, 7.53, 28.26], [4.76, 1.6, 38.0], [2.33, 0.77, 36.71], [4.76, 1.6, 35.21], [2.33, 0.77, 33.81], [4.73, 1.59, 32.36], [2.3, 0.78, 30.92], [4.62, 1.53, 29.42], [2.24, 0.68, 28.03], [4.76, 6.6, 38.0], [2.33, 5.77, 36.71], [4.76, 6.6, 35.21], [2.33, 5.77, 33.81], [4.76, 6.6, 32.37], [2.36, 5.77, 30.95], [4.87, 6.6, 29.52], [2.5, 5.84, 28.17]], "relaxed_positions_A": [[0.21, 0.11, 6.8], [5.87, 2.49, 6.92], [1.17, 7.4, 6.85], [3.7, 7.24, 8.33], [4.1, 2.5, 8.49], [2.45, 0.71, 8.52], [2.7, 4.45, 8.55], [5.86, 9.2, 8.96], [5.97, 5.47, 9.26], [0.11, 7.33, 9.02], [0.35, 2.99, 9.44], [5.09, 2.35, 10.7], [1.84, 7.45, 10.7], [3.58, 9.96, 11.36], [3.78, 4.91, 11.44], [1.9, 2.5, 12.01], [4.98, 7.5, 12.1], [0.28, 7.5, 13.35], [0.2, 2.5, 13.68], [6.07, 0.55, 13.71], [6.07, 4.45, 13.71], [2.44, 9.45, 14.21], [2.44, 5.55, 14.21], [3.83, 7.5, 14.24], [3.92, 2.5, 14.58], [1.34, 2.5, 15.82], [5.54, 7.5, 15.91], [7.27, 0.0, 16.54], [7.27, 5.0, 16.54], [5.54, 2.5, 17.18], [1.34, 7.5, 17.26], [3.92, 7.5, 18.51], [3.83, 2.5, 18.85], [2.44, 0.55, 18.88], [2.44, 4.45, 18.88], [6.07, 9.45, 19.37], [6.07, 5.55, 19.37], [0.2, 7.5, 19.4], [0.28, 2.5, 19.74], [4.98, 2.5, 20.99], [1.9, 7.5, 21.07], [3.74, 9.95, 21.67], [3.56, 4.94, 21.74], [1.9, 2.43, 22.39], [5.04, 7.37, 22.42], [0.33, 7.95, 23.65], [0.07, 2.3, 23.92], [5.92, 0.43, 23.84], [5.85, 4.19, 23.96], [2.62, 9.49, 24.63], [2.39, 5.68, 24.59], [3.96, 7.51, 24.58], [3.85, 2.25, 25.08], [1.14, 2.32, 26.15], [5.8, 7.56, 26.17], [0.03, 5.01, 26.27], [7.19, 4.94, 38.03], [4.76, 4.11, 36.74], [7.19, 4.94, 35.25], [4.76, 4.11, 33.84], [7.19, 4.94, 32.41], [4.74, 4.08, 30.99], [7.2, 4.94, 29.56], [4.67, 4.05, 28.21], [7.19, 9.94, 38.03], [4.76, 9.1, 36.74], [7.19, 9.94, 35.25], [4.76, 9.11, 33.84], [7.18, 9.95, 32.44], [4.79, 9.1, 30.96], [7.17, 9.95, 29.6], [4.81, 9.11, 28.07], [2.34, 3.27, 38.03], [7.19, 2.44, 36.74], [2.34, 3.27, 35.25], [7.18, 2.44, 33.84], [2.32, 3.27, 32.37], [7.14, 2.45, 30.97], [2.24, 3.26, 29.48], [6.92, 2.35, 28.18], [2.34, 8.27, 38.03], [7.19, 7.44, 36.74], [2.34, 8.27, 35.25], [7.18, 7.44, 33.84], [2.35, 8.28, 32.4], [7.21, 7.44, 31.03], [2.45, 8.32, 29.53], [0.13, 7.52, 28.28], [4.76, 1.61, 38.03], [2.34, 0.78, 36.74], [4.76, 1.61, 35.25], [2.33, 0.78, 33.84], [4.74, 1.6, 32.37], [2.3, 0.8, 30.95], [4.6, 1.54, 29.44], [2.24, 0.68, 28.06], [4.76, 6.61, 38.03], [2.34, 5.77, 36.74], [4.76, 6.61, 35.25], [2.33, 5.77, 33.84], [4.77, 6.6, 32.39], [2.36, 5.78, 30.99], [4.86, 6.6, 29.53], [2.47, 5.84, 28.22]], "largest_force_eV_per_A": 0.051}, "notes_on_the_results": {"warnings": ["Sr₂SnS₄'s bare levels, and so the dipole, are those of its partly filled plane, and may be far from a real surface's. So may the line-up, where the crystals hardly bond."]}, "run_times": ["structure search with the learned potential PET-MAD and D3 (104 atoms): 163 s on 16 vCPUs (AMD EPYC).", "r²SCAN+rVV10 potentials and edges of a bulk crystal in our DFT code (14 atoms): 10 s on 16 vCPUs (AMD EPYC).", "HSE06 band edges of a bulk crystal in our DFT code (14 atoms): 14 s on 16 vCPUs (AMD EPYC).", "r²SCAN+rVV10 relaxation of a slab in our DFT code, 3 runs (48 to 104 atoms): 28 to 292 s each on 16 vCPUs (AMD EPYC).", "r²SCAN+rVV10 single point of a slab in our DFT code, 3 runs (48 to 104 atoms): 58 to 542 s each on 16 vCPUs (AMD EPYC, Intel Xeon)."]}